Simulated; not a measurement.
{"formula": "CaY2Si2", "space_group": "P4/mbm", "property": "Bader charges", "method": {"name": "r²SCAN, with Bader's analysis of the density", "program": "our DFT code", "known_error": "In our tests on over 100 crystals, our DFT code's and VASP's mean charges of an element differed by 0.01 e in the median, and by about 0.3 e at most, in perchlorates, where our DFT code's match a calculation with all the electrons."}, "notes": ["A Bader charge is not an oxidation state: in a salt it's usually smaller, and in an alloy it also counts how the atoms share the space.", "Our own script averages the atoms' charges, and gives any maximum of the density on a bond between two like atoms of a non-metal or metalloid to those atoms.", "Electrons between the atoms, as in an electride, count as an atom's unless the density has a maximum there."], "structure": {"cell": {"a": 7.522, "c": 4.273}, "sites": [["Ca", "2a", 0, 0, 0], ["Y", "4h", 0.1774, 0.6774, 0.5], ["Si", "4g", 0.3868, 0.8868, 0]], "relaxed_in": "r²SCAN", "starting_structure": "a guess, made by putting other elements into another crystal's structure, and relaxing or resizing it with learned potentials"}, "values": {"mean_charges_e": {"Ca": 1.24, "Y": 1.38, "Si": -1.85}, "mean_basin_volumes_Å3": {"Ca": 14.6, "Y": 19.8, "Si": 31.7}, "electrons_outside_the_atoms_per_formula_unit": 0.28}, "ground_state": {"method": "r²SCAN", "program": "our DFT code", "energy_above_hull_meV_per_atom": 31, "magnetic_order": "none"}, "notes_on_the_results": {"notes": ["The density has maxima away from the nuclei, whose 0.28 electrons per formula unit belong to no atom.", "The basins leave out 3% of the cell, where the density is under 0.001 electrons per bohr³ or belongs to no atom."]}, "run_times": {"this_property": ["Our DFT code, r²SCAN single point with Bader charges (10 atoms, 350 k-points): 19 s on 4 vCPUs (AMD EPYC)."]}}